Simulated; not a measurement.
{"property": "local vibrational modes of a defect", "host": "zinc-blende BAs", "formula": "BAs", "defect": "Be on a site of B paired with an interstitial H", "symbol": "Be_B–H_i", "charge": "0", "space_group_of_the_host": "F-43m", "series": ["Local modes of an interstitial H paired with another defect, in zinc-blende BAs", "Local modes of Be_B–H_i in zinc-blende BAs, by charge", "Local modes of Be_B–H_i(0) across hosts"], "method": "Every value is calculated by DFT, and not measured, in the plane-wave PAW program VASP 6.6.1, and is in the meta-GGA r²SCAN unless it's under another method's name. The cell has 64 sites, on the lattice of r²SCAN in our DFT code, with a shifted 2×2×2 k-mesh, a cutoff of 500 eV and the PAW files As_GW, B_GW, Be and H_GW. Each run began with a rough one in PBEsol. The form and spin that it starts from were the lowest at this charge in HSE06, in a search of many sites, shapes and spins in our DFT code, on an earlier build, in which this charge is stable for some Fermi levels. That leaves out states whose carrier spreads into the host's bands. Such a search misses a lower form in about 4% of cases. r²SCAN relaxed that start, and moved each light atom (H#1 and Be#2) by ±0.02 Å along three axes. The other force constants began as the perfect supercell's in r²SCAN, with guessed springs for new bonds. Those that a local mode needs were then calculated, by further moves along it, until at least 95% of it lay along calculated moves. That analysis is by our own code. To compare methods, r²SCAN, the screened hybrid HSE06 and the GGAs PBEsol and RPBE were each set to relax the defect in a cell of 64 sites with one k-point, and to move it there along the highest of those modes, up to three (only the highest of a degenerate set), allowing for a small change in their shape. All keep that one lattice. Each method's own would change its values. A stretch's anharmonic levels solve Schrödinger's equation on r²SCAN's curve along that mode alone. That leaves out its coupling to bends, rotation and the neighbours' own motion, which matters most for H between two atoms or in a strong hydrogen bond. There is no dispersion term, spin–orbit coupling, temperature or zero-point expansion of the lattice.", "lab_check": "For modes of H, r²SCAN passed a check against 43 measured lines, mostly stretches, in Si, Ge, III–V and II–VI compounds and oxides. Taking the anharmonic fundamental where one is given, it was 3.3% off on average and 12% at worst, and its changes between defects in one host were 15% off, with the right sign in all 61 that were over 3%. Ten of those stretches have only a harmonic value, which was 5% too high on average. With the same anharmonic shifts, HSE06 was about 4% off (mostly too high), PBEsol 6% (mostly too low) and RPBE 3%. For modes of heavier atoms, r²SCAN passed a check against 45 measured lines in semiconductors, with none in an oxide. It found no mode for one. Its harmonic values of the rest were 2.0% off on average and 9% at worst, and its changes between defects in one host were 8% off, with the right sign in 269 of the 270 that were over 3%. HSE06 was about 2% off, and PBEsol and RPBE 3 to 4% too low. Over both H and heavier atoms, 45 isotope shifts were 4.6% off. Most of the measured lines were read in abstracts, reviews and tables, and no mode in a gap of the host's bands was among them.", "known_error": "No larger cell was tried in this host. In silicon, a cell of this size with this k-mesh mostly gave wavenumbers up to 3% lower than one of 216 sites, and another structure for H beside Pt or Ag. Harder PAW files at 950 eV changed 115 defects' modes by 0.5% on average and 7% at most. Moving every atom changed three defects' by at most 0.2%. A mode near a band's edge can count as local in one cell and not in another, and one can be missed if it's weakly localised, above all in a gap, or if it lies mostly on a displaced neighbour. Under 1,000 cm⁻¹ HSE06's values, which come from its forces, are now and then rough. ", "definitions": "A local mode here lies outside the perfect crystal's phonon bands (over 1% above their top, or in a gap and 2.5% clear of them), and has at least 30% of its kinetic energy on the light atoms and their neighbours. The defect's other atoms may have modes of their own, which are given apart, and only where they were calculated and lie over 2% above the bands. The point group is that of the atoms within about 3 Å of the defect, to 0.05 Å. Modes that it makes degenerate are given as one, at their mean, since the cell's shape and its k-points can split them, and can lower the point group too. Wavenumbers are harmonic unless they're called anharmonic, and are for each element's commonest isotope. Whether a mode shows in infrared absorption or Raman scattering isn't calculated. A light atom's force constants and own wavenumbers are with every other atom held, along its three principal axes, and aren't lines of a spectrum. Its quartiles are those of the wavenumbers among which its kinetic energy along that axis is shared once all atoms move. Inside the host's bands these are rough, since they rest mostly on the perfect crystal's force constants, and are no sharp lines. A small v is a vacancy.", "structure_in_r²SCAN": {"shape": "One H lies between the sites, with 1 Be at 1.39 Å and 1 As at 1.64 Å. One Be lies on a 4-fold site of B, with 1 H at 1.39 Å and 4 As at 2.10 to 2.40 Å. Those two atoms are 1.39 Å apart.", "point_group": "Cs", "atoms_Å": {"H#1": "0.000 0.000 0.000", "Be#2": "1.361 -0.192 0.192", "As#3": "-0.080 1.161 -1.162", "As#4": "0.000 -1.409 1.408", "As#5": "2.477 -1.387 -1.124", "As#6": "2.477 1.124 1.386", "B#7": "-1.194 -0.136 -2.301", "B#8": "-1.194 2.300 0.135"}, "largest_force_left_eV/Å": 0.005}, "electrons_in_r²SCAN": {"net_spin_μB": 0, "least_gap_within_one_spin_at_the_k_point_eV": 1.88, "energies_of_other_net_spins_above_it_unrelaxed_with_64_sites_and_one_k_point_eV": {"2 μB": 2.05}}, "top_of_the_host's_phonon_bands_in_r²SCAN": "732 cm⁻¹, from the force constants of a perfect cell of 216 sites. Those lack the long-range field of the longest longitudinal optical waves, which may lie higher, or in a gap. Without that field a gap among the optical bands can also close, and a mode in it then isn't listed.", "local_modes": [{"r²SCAN_wavenumber_cm⁻¹": 1870, "degeneracy": 1, "lies": "156% above the host's phonon bands", "motion": "It mainly stretches Be#2–H#1.", "shares_of_its_kinetic_energy": {"H#1": 0.93, "Be#2": 0.07}, "moves_for_a_longest_of_1": {"H#1": "-0.95 0.22 -0.22", "Be#2": "0.09 0.00 0.00"}, "changes_of_bonds_with_those_moves": {"H#1–Be#2": 1.08, "H#1–As#3": -0.36}, "direction_of_H#1's_move": "18° from a ⟨100⟩ direction", "isotopes_in_r²SCAN": [{"change": "D in place of H at H#1", "wavenumber_cm⁻¹": 1372, "shift_cm⁻¹": -497.5, "ratio_of_H's_to_D's": 1.363}], "anharmonic_in_r²SCAN": {"fundamental_cm⁻¹": 1809, "change_from_the_harmonic_%": -3.2, "first_overtone_cm⁻¹": 3558, "fundamental_with_D_cm⁻¹": 1340, "ratio_of_H's_to_D's": 1.351, "change_in_Be#2–H#1_in_Å_and_energy_in_eV": ["-0.355 1.266", "-0.178 0.241", "0.000 0.000", "0.178 0.149", "0.355 0.479", "0.533 0.874"]}, "by_method_with_64_sites_and_one_k_point_cm⁻¹": {"r²SCAN": 1876, "HSE06": 1898, "PBEsol": 1825, "RPBE": 1866}, "methods'_range_as_%_of_their_mean": 3.9}, {"r²SCAN_wavenumber_cm⁻¹": 1231, "degeneracy": 1, "lies": "68% above the host's phonon bands", "motion": "It mainly stretches As#3–H#1.", "shares_of_its_kinetic_energy": {"H#1": 0.91, "Be#2": 0.06, "As#3": 0.02}, "moves_for_a_longest_of_1": {"H#1": "-0.28 -0.68 0.68", "Be#2": "0.05 -0.05 0.05"}, "changes_of_bonds_with_those_moves": {"H#1–Be#2": 0.14, "H#1–As#3": 0.96, "Be#2–As#3": 0.1}, "direction_of_H#1's_move": "16° from a ⟨110⟩ direction", "isotopes_in_r²SCAN": [{"change": "D in place of H at H#1", "wavenumber_cm⁻¹": 913, "shift_cm⁻¹": -318.9, "ratio_of_H's_to_D's": 1.349}], "by_method_with_64_sites_and_one_k_point_cm⁻¹": {"r²SCAN": 1188, "HSE06": 1254, "PBEsol": 1114, "RPBE": 1127}, "methods'_range_as_%_of_their_mean": 12.0}, {"r²SCAN_wavenumber_cm⁻¹": 750, "degeneracy": 1, "lies": "2% above the host's phonon bands, but so near them that the longest longitudinal optical waves, which the cell lacks, may reach it", "shares_of_its_kinetic_energy": {"Be#2": 0.43, "B#8": 0.08, "B#7": 0.08, "H#1": 0.05}, "moves_for_a_longest_of_1": {"H#1": "0.00 0.70 0.70", "Be#2": "0.00 0.71 0.71", "As#5": "0.03 -0.03 -0.03", "As#6": "-0.03 -0.03 -0.03", "B#7": "-0.15 0.25 -0.27", "B#8": "0.15 -0.27 0.26"}, "changes_of_bonds_with_those_moves": {"Be#2–As#5": 0.9, "Be#2–As#6": -0.9}, "direction_of_Be#2's_move": "0° from a ⟨110⟩ direction", "isotopes_in_r²SCAN": [{"change": "D in place of H at H#1", "wavenumber_cm⁻¹": 745, "shift_cm⁻¹": -5.0, "ratio_of_H's_to_D's": 1.007}], "by_method_with_64_sites_and_one_k_point_cm⁻¹": {"r²SCAN": 756, "HSE06": 761, "PBEsol": 738, "RPBE": 748}, "methods'_range_as_%_of_their_mean": 3.0}, {"r²SCAN_wavenumber_cm⁻¹": 499, "degeneracy": 1, "lies": "in the gap between the host's phonon bands, from 324 to 615 cm⁻¹", "motion": "H#1 moves across its bonds to Be#2 and As#3: a bend, or wag.", "shares_of_its_kinetic_energy": {"H#1": 0.83, "B#7": 0.05, "B#8": 0.05}, "moves_for_a_longest_of_1": {"H#1": "0.00 -0.71 -0.71", "B#7": "-0.03 0.04 -0.05", "B#8": "0.03 -0.05 0.04"}, "direction_of_H#1's_move": "0° from a ⟨110⟩ direction", "isotopes_in_r²SCAN": [{"change": "D in place of H at H#1", "wavenumber_cm⁻¹": 367, "shift_cm⁻¹": -132.6, "ratio_of_H's_to_D's": 1.362}]}, {"r²SCAN_wavenumber_cm⁻¹": 361, "degeneracy": 1, "lies": "in the gap between the host's phonon bands, from 324 to 615 cm⁻¹", "shares_of_its_kinetic_energy": {"Be#2": 0.62, "As#4": 0.1, "As#5": 0.05, "As#6": 0.05, "As#3": 0.04, "H#1": 0.04}, "moves_for_a_longest_of_1": {"H#1": "0.51 0.41 -0.42", "Be#2": "0.32 -0.67 0.67", "As#3": "0.05 -0.06 0.06", "As#4": "0.02 0.10 -0.10", "As#5": "-0.06 0.05 0.04", "As#6": "-0.06 -0.04 -0.05"}, "changes_of_bonds_with_those_moves": {"H#1–Be#2": 0.11, "H#1–As#3": -0.64, "Be#2–As#5": -0.22, "Be#2–As#6": -0.22, "Be#2–As#4": -0.67, "Be#2–As#3": 0.86}, "direction_of_Be#2's_move": "17° from a ⟨111⟩ direction", "isotopes_in_r²SCAN": [{"change": "D in place of H at H#1", "wavenumber_cm⁻¹": 354, "shift_cm⁻¹": -7.3, "ratio_of_H's_to_D's": 1.021}]}], "light_atoms_in_r²SCAN": [{"atom": "H#1", "neighbours_Å": {"Be#2": 1.388, "As#3": 1.645}, "angle_between_them_°": 104, "principal_axes": [{"axis": "-0.94 0.23 -0.23", "force_constant_eV/Å²": 12.2, "own_wavenumber_cm⁻¹": 1811, "quartiles_cm⁻¹": [1870, 1870, 1870]}, {"axis": "0.33 0.67 -0.67", "force_constant_eV/Å²": 5.12, "own_wavenumber_cm⁻¹": 1176, "quartiles_cm⁻¹": [1230, 1230, 1230]}, {"axis": "0.00 0.71 0.71", "force_constant_eV/Å²": 1.05, "own_wavenumber_cm⁻¹": 533, "quartiles_cm⁻¹": [500, 500, 500]}], "harmonic_zero_point_energy_saved_by_D_meV": 62}, {"atom": "Be#2", "neighbours_Å": {"H#1": 1.388, "As#5": 2.099, "As#6": 2.099, "As#4": 2.194, "As#3": 2.396}, "principal_axes": [{"axis": "-1.00 -0.06 0.07", "force_constant_eV/Å²": 18.9, "own_wavenumber_cm⁻¹": 754, "quartiles_cm⁻¹": [610, 610, 630]}, {"axis": "0.00 0.71 0.71", "force_constant_eV/Å²": 16.5, "own_wavenumber_cm⁻¹": 705, "quartiles_cm⁻¹": [710, 730, 750]}, {"axis": "-0.09 0.70 -0.70", "force_constant_eV/Å²": 6.78, "own_wavenumber_cm⁻¹": 452, "quartiles_cm⁻¹": [320, 360, 360]}]}], "bonds_by_method_with_64_sites_and_one_k_point_Å": {"H#1–Be#2": {"r²SCAN": 1.385, "HSE06": 1.388, "PBEsol": 1.393, "RPBE": 1.381}}, "host_crystal": {"primitive_cell_Å": ["2.3922 -2.3922 0.0000", "-2.3922 0.0000 -2.3922", "2.3922 2.3922 0.0000"], "supercell_matrices": {"64 sites": [[-2, 0, 2], [-2, 0, -2], [-2, -4, -2]]}}, "run_times": ["r²SCAN relaxation, force constants and local modes, in VASP, in the small cell, on a 2×2×2 k-mesh (65 atoms): 1,080 s on 32 vCPUs (Intel Xeon).", "r²SCAN relaxation and displacements, in VASP, in the small cell (65 atoms): 302 s on 16 vCPUs (Intel Xeon).", "HSE06 relaxation and displacements, in VASP, in the small cell (65 atoms): 630 s on 32 vCPUs (Intel Xeon).", "PBEsol relaxation and displacements, in VASP, in the small cell (65 atoms): 125 s on 16 vCPUs (AMD EPYC).", "RPBE relaxation and displacements, in VASP, in the small cell (65 atoms): 118 s on 16 vCPUs (Intel Xeon).", "r²SCAN single point at another spin, in VASP, in the small cell (65 atoms): 61 s on 16 vCPUs (Intel Xeon)."]}